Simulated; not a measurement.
{"formula": "PaS3", "space_group": "P2_1/m", "property": "Bader charges", "method": {"name": "r²SCAN+rVV10, with Bader's analysis of the density", "program": "our DFT code", "known_error": "In our tests on over 100 crystals, our DFT code's and VASP's mean charges of an element differed by 0.01 e in the median, and by about 0.3 e at most, in perchlorates, where our DFT code's match a calculation with all the electrons."}, "notes": ["Sites are numbered by element in the order of the structure's list, and are given only where an element's atoms differ by 0.05 e or more.", "A Bader charge is not an oxidation state: in a salt it's usually smaller, and in an alloy it also counts how the atoms share the space.", "Our own script averages the atoms' charges, and gives any maximum of the density on a bond between two like atoms of a non-metal or metalloid to those atoms.", "The values leave out spin–orbit coupling.", "The remaining notes are on the crystal's structure and ground state.", "Few compounds of Pa have been made, so a missing competing phase is likelier than usual.", "The gap in r²SCAN+rVV10 is typically 20 to 30% too narrow, by our tests."], "structure": {"cell": {"a": 9.519, "b": 3.891, "c": 10.166, "beta": 104.17}, "sites": [["Pa", "2e", 0.0596, 0.25, 0.3197], ["Pa", "2e", 0.3699, 0.25, 0.8159], ["S", "2e", 0.113, 0.25, 0.6054], ["S", "2e", 0.4291, 0.25, 0.1025], ["S", "2e", 0.5973, 0.25, 0.3771], ["S", "2e", 0.7258, 0.25, 0.5806], ["S", "2e", 0.7975, 0.25, 0.1242], ["S", "2e", 0.9011, 0.25, 0.839]], "relaxed_in": "r²SCAN+rVV10", "starting_structure": "a guess, made by putting other elements into another crystal's structure, and relaxing or resizing it with learned potentials"}, "values": {"mean_charges_e": {"Pa": 2.32, "S": -0.77}, "charges_of_unlike_sites_e": {"S1": -1.0, "S2": -0.91, "S3": -0.55, "S4": -0.49, "S5": -0.91, "S6": -0.79}, "mean_basin_volumes_Å3": {"Pa": 18.1, "S": 24.4}}, "ground_state": {"method": "r²SCAN+rVV10", "program": "our DFT code", "energy_above_hull_meV_per_atom": 0, "magnetic_order": "none"}, "run_times": {"this_property": ["Our DFT code, r²SCAN+rVV10 single point with Bader charges (16 atoms, 100 k-points): 46 s on 16 vCPUs (Intel Xeon)."]}}